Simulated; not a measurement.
{"series": "Adsorption of compounds of Hf on Ge(100)-(2×1), with one OH and one H on each dimer, and every OH on the same side of the row", "what_changes": "the ligands", "about": "These values are gathered from the members' own records, and the series may have further members that aren't given here. A pair of members is compared in the methods that have both. The methods disagree on it if two put it in opposite orders, each by more than any stated margin, and it's otherwise too close to tell if one is within that margin. Signs are counted likewise. A percentage is null where the mean size is within the margin. Agreement between methods doesn't show that they're right.", "quantities": [{"quantity": "adsorption energy, in eV", "methods_and_checks": ["Plane-wave PAW DFT, with one adsorbate in a periodic slab's cell. A learned potential proposed the poses, r²SCAN+rVV10 relaxed the best, and the other functionals took its lowest structure, which they relaxed again on metals and left as it was elsewhere, so another form may be lower in them. Each value is for the lowest structure found in which the adsorbate stays whole, counted from the clean slab and the free adsorbate, and is negative for binding. A member that reacted in every start, or in effect in its lowest structure, is missing. Reactions weren't searched for and no barrier was calculated, so a member with no remark on a lower product may be only metastable too. Members can also differ in their cell, as each one's coverage shows, and unlike surfaces in their slab's thickness and in how fully they're ended."], "members": [{"member": "HfCl4", "note": "0.8 per nm²; Hf bonded to the surface's O at 2.26 Å; the search also met a lower product of a reaction, at -1.74 eV in r²SCAN+rVV10; its class is unchecked against measurements", "r²SCAN+rVV10": -1.66, "rev-vdW-DF2": -1.42, "RPBE-D3": -1.21, "HSE06-D3": -1.77, "ωB97M-V": -1.87}, {"member": "Hf(NMe2)4", "note": "0.8 per nm²; Hf bonded to the surface's O at 2.36 Å, hydrogen-bonded; the search also met a lower product of a reaction, at -2.71 eV in r²SCAN+rVV10; its class is unchecked against measurements", "r²SCAN+rVV10": -1.31, "rev-vdW-DF2": -1.11, "RPBE-D3": -1.08, "HSE06-D3": -1.31, "ωB97M-V": -1.36}, {"member": "HfCp(NMe2)3", "note": "0.8 per nm²; Hf bonded to the surface's O at 2.20 Å, with 1 Hf–N bond much stretched; the search also met a lower product of a reaction, at -2.31 eV in r²SCAN+rVV10; its class is unchecked against measurements; its own record has a doubt", "r²SCAN+rVV10": -1.04, "rev-vdW-DF2": -0.82, "RPBE-D3": -0.65, "HSE06-D3": -1.08, "ωB97M-V": -1.15}, {"member": "Hf(NEtMe)4", "note": "0.4 per nm²; Hf bonded to the surface's O at 2.35 Å, hydrogen-bonded; the search also met a lower product of a reaction, at -2.52 eV in r²SCAN+rVV10; its class is unchecked against measurements", "r²SCAN+rVV10": -1.29, "rev-vdW-DF2": -1.09, "RPBE-D3": -1.05, "HSE06-D3": -1.28, "ωB97M-V": -1.34}], "agreement": {"margin": 0.05, "all methods": {"on_each_member's_sign": {"agree": 4, "disagree": 0}, "on_each_pair's_order": {"agree": 5, "disagree": 0, "too_close_to_tell": 1}}, "rev-vdW-DF2 against r²SCAN+rVV10": {"on_each_member's_sign": {"agree": 4, "disagree": 0}, "on_each_pair's_order": {"agree": 5, "disagree": 0, "too_close_to_tell": 1}, "mean_difference": 0.215, "mean_absolute_difference_as_percent_of_the_mean_size": 16.2, "mean_absolute_difference_in_changes_between_members_as_percent_of_their_mean_size": 7.4}, "RPBE-D3 against r²SCAN+rVV10": {"on_each_member's_sign": {"agree": 4, "disagree": 0}, "on_each_pair's_order": {"agree": 5, "disagree": 0, "too_close_to_tell": 1}, "mean_difference": 0.328, "mean_absolute_difference_as_percent_of_the_mean_size": 24.7, "mean_absolute_difference_in_changes_between_members_as_percent_of_their_mean_size": 43.1}, "HSE06-D3 against r²SCAN+rVV10": {"on_each_member's_sign": {"agree": 4, "disagree": 0}, "on_each_pair's_order": {"agree": 5, "disagree": 0, "too_close_to_tell": 1}, "mean_difference": -0.035, "mean_absolute_difference_as_percent_of_the_mean_size": 3.0, "mean_absolute_difference_in_changes_between_members_as_percent_of_their_mean_size": 21.3}, "ωB97M-V against r²SCAN+rVV10": {"on_each_member's_sign": {"agree": 4, "disagree": 0}, "on_each_pair's_order": {"agree": 5, "disagree": 0, "too_close_to_tell": 1}, "mean_difference": -0.105, "mean_absolute_difference_as_percent_of_the_mean_size": 7.9, "mean_absolute_difference_in_changes_between_members_as_percent_of_their_mean_size": 28.7}}}]}